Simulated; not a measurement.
{"material": "R3c BiFeO₃(11-20) on F-43m LiZnP(110)", "family": "junctions of semiconductors and insulators", "design": {"substrate": "LiZnP", "film": "BiFeO3", "fit": 1}, "method": "One abrupt interface between two stoichiometric slabs in vacuum, at 0 K, with the film strained to the substrate. Indices are on the axes of each space group's standard setting. Each crystal was relaxed beforehand in r²SCAN+rVV10 in VASP. The learned potential PET-MAD ranked its faces and endings, and with D3 chose the arrangement, and but for magnetic metals and some other magnets set the film's thinning and inner displacements and each slab's far face, which DFT holds as they are. r²SCAN+rVV10 in our DFT code (PAW, 480 eV, dipole correction) relaxed up to 6 Å on each side of the interface, and the same atoms of each slab alone, for up to three pairs of endings. The values are those of the pair with the highest work of separation less the cost of its two cuts, which is the potential's less what the bare slabs gain in DFT. That pair's bare film is then compared, by its shape, with a table, made once beforehand, of the substrates that this library's calculations relaxed for the same cut of its face. Here the most like of them lies clearly above the lowest in a cell that tiles this one, of those with no more paired anions. So the film is also started from that lowest slab, strained to fit, and relaxed and run in the same way as the search's. It ends 0.26 J/m² lower, so the work of separation, the film's bare levels and the dipole are that film's. The field that carries the film's band edges to the interface in the joined cell is still fitted with the search's own film. Band edges are those of the unstrained bulk crystals in HSE06, plus any spin–orbit shift, lined up by the atoms' potentials in each slab's middle, and followed to the interface along any field there. The spin–orbit shifts of LiZnP are from r²SCAN in VASP.", "check_against_measurements": {"summary": "The valence offsets were compared with published measurements on 103 pairs, whatever face was measured, and the conduction offsets on 40, many of them derived from measured gaps. They were 0.91 and 0.93 eV off (root mean square). Half of the valence offsets were within 0.38 eV, but 19 missed by over 1 eV, and the worst by 3.9 eV. Sorted afterwards, those with a face that is said to be made neutral by a partly filled plane, or with a warning of a field, did no better than predicting no change, and those with a gap of over 6 eV were about 1.2 eV off. The work and the dipole are unchecked. About a fifth of the library was added after this comparison: most of its magnets, ordered alloys and semimetals, every crystal of over 24 atoms, and those with Pr, Nd or a noble gas.", "properties": {"valence offset": {"bar": "missed, with a mean error in a change of 0.92 eV, against a bar of 0.35 and 1.76 for predicting no change", "least_change_taken_as_resolved": "0.95 eV"}, "conduction offset": {"bar": "missed, with a mean error in a change of 0.70 eV, against a bar of 0.35 and 1.42 for predicting no change", "least_change_taken_as_resolved": "0.95 eV"}}}, "known_limit": "Our DFT code often warns that a k-mesh, which is shifted off Γ, lacks the crystal's symmetry. For 107 bulk crystals with that warning, the HSE06 gaps were within 0.1 eV of VASP's. Its effect on the slabs is untested.", "warnings": ["HSE06 can miss a magnet's gap by over 1 eV. It makes those of iron(III)'s and chromium(III)'s oxides too wide, and those of manganese(II)'s compounds too narrow.", "Nothing tests how far the two crystals would react in time, or whether this interface could be grown. Other faces, endings or oxygen contents can give very different values."], "caution": "Some of these results are doubtful; see the notes after them.", "substrate": {"formula": "LiZnP", "space_group": "F-43m", "lattice_lengths_A": [5.689, 5.689, 5.689], "face": "(110)", "cells_in_the_ending": 1, "outer_planes_before_relaxing": "LiZnP, LiZnP at 2.0 Å", "on_the_relaxed_bare_face": "each element's outermost atom lies at a depth of 0.0 Å for Li, 0.2 Å for P and 0.7 Å for Zn", "hse06_gap_eV": 1.85, "r2scan_rvv10_gap_without_spin_orbit_coupling_eV": 1.52, "spin_orbit_coupling_included": true, "bare_ionisation_energy_eV": 4.46, "bare_electron_affinity_eV": 2.61}, "film": {"formula": "BiFeO3", "space_group": "R3c", "lattice_lengths_A": [5.558, 5.558, 13.717], "face": "(11-20)", "cells_in_the_ending": 1, "outer_planes_before_relaxing": "O, O at 0.4 Å, O at 1.3 Å, Bi₂Fe₂ at 1.7 Å (the cut goes through a plane of O₂, and leaves it partly filled, with O)", "on_the_relaxed_bare_face": "each element's outermost atom lies at a depth of 0.0 Å for O, 0.5 Å for Bi and 1.1 Å for Fe", "space_group_note": "The group is that without the spins. The cell was relaxed in a magnetic order of lower symmetry.", "note": "The lattice lengths are the unstrained crystal's, and the bare levels the strained film's.", "hse06_gap_eV": 3.37, "r2scan_rvv10_gap_without_spin_orbit_coupling_eV": 1.89, "spin_orbit_coupling_included": false, "bare_ionisation_energy_eV": 6.22, "bare_electron_affinity_eV": 2.85}, "fit": "1 cell of BiFeO₃(11-20) on 2 of LiZnP(110), with [1-10-1] along [001], in 45.8 Å² and 136 atoms; the film is strained by +2.4% and +1.6% in the plane and −1.1% along its normal", "values": {"valence_offset_eV": -2.17, "conduction_offset_eV": -0.65, "work_of_separation_J_per_m2": 1.28, "shortest_distance_across_A": 1.84, "interface_dipole_eV": -0.4, "alignment": "staggered (type II), with the lower conduction edge in BiFeO₃ and the higher valence edge in LiZnP"}, "standard_errors": {}, "definitions": {"valence_offset_eV": "The film's valence edge less the substrate's.", "conduction_offset_eV": "The film's conduction edge less the substrate's.", "work_of_separation_J_per_m2": "The energy to part the interface into two relaxed slabs, with the film still strained.", "shortest_distance_across_A": "The shortest distance between an atom of the substrate and one of the film.", "interface_dipole_eV": "How far joining raises the film's levels against the substrate's, from where a common vacuum level puts them."}, "search": ["the learned potential PET-MAD, with D3's dispersion, relaxed 48 placings of 3 pairs of endings, and has a work of separation of 1.62 J/m² for this one, against its own bare slabs", "LiZnP ends, before relaxing and in one cell of its face, in LiZnP, LiZnP at 2.0 Å", "BiFeO₃ ends, before relaxing and in one cell of its face, in O, O at 0.4 Å, O at 1.3 Å, Bi₂Fe₂ at 1.7 Å (the cut goes through a plane of O₂, and leaves it partly filled, with O)", "the potential has no spin, and was given Ga in place of Fe"], "other_endings": ["with BiFeO₃ ending in O₂, O at 0.9 Å, Bi₂Fe₂ at 1.3 Å, O at 1.7 Å (the cut goes through a plane of O₃, and leaves it partly filled, with O₂), the search's own cells rank 0.17 J/m² behind in the same DFT, and that pair was taken no further", "with BiFeO₃ ending in O, O at 0.4 Å, O at 1.1 Å, Bi₂Fe₂ at 1.5 Å (the cut goes through a plane of O₃, and leaves it partly filled, with O), the search's own cells rank 0.25 J/m² behind in the same DFT, and that pair was taken no further"], "bonding": "shortest distance across 1.84 Å (O–Li, the film's atom first); contacts within 1.17 times their covalent radii and 0.7 Å of both atoms' shortest: O–Li 6.6 per nm² at 1.84–1.90 Å, O–Zn 4.4 per nm² at 1.99–2.07 Å, Bi–P 4.4 per nm² at 2.66–2.76 Å", "magnetism": ["bulk BiFeO₃ is antiferromagnetic, with 4.0 µB on Fe, which came lowest from 6 collinear starts in VASP's r²SCAN before it was relaxed, by 89 meV for each magnetic atom; longer and non-collinear orders weren't tried, and the real crystal's may differ", "in our DFT code's spheres, which differ from VASP's, its magnetic atoms nearest the interface have 3.5 to 3.6 µB on Fe, against 3.5 to 3.6 µB on Fe at the bare face; inside the slab they have 3.7 µB on Fe", "BiFeO₃'s cells are counted as magnetic ones, and its slab's moments needn't cancel", "BiFeO₃'s edges leave out spin–orbit coupling", "with spins started as in the bulk, the joined cell has 0.0 µB, and its parts 0.0"], "moments_of_the_structures_atoms_bohr_magnetons": [-0.0, -0.0, -0.0, -0.0, -0.0, 0.0, -0.0, -0.0, -0.0, -0.0, -0.0, -0.0, -0.0, -0.0, -0.0, -0.0, -0.0, -0.0, -0.0, -0.0, -0.0, 0.0, -0.0, -0.0, 0.0, -0.0, 0.0, -0.0, 0.0, -0.0, -0.0, 0.0, 0.0, -0.0, -0.0, -0.0, -0.0, -0.0, -0.0, -0.0, -0.0, 0.0, -0.0, 0.0, -0.0, -0.0, -0.0, 0.0, -0.0, -0.0, -0.0, -0.0, -0.0, -0.0, 0.0, -0.0, -0.0, -0.0, -0.0, 0.0, 0.0, -0.0, -0.0, -0.0, -0.01, 0.0, 0.16, -0.22, -0.02, 0.0, -0.0, 3.59, -3.48, 0.13, 0.01, 0.09, -0.08, -0.09, -0.09, -0.0, 0.0, 3.72, -3.7, 0.09, 0.08, 0.07, -0.11, -0.07, -0.08, 0.0, 0.0, 3.73, -3.73, 0.09, 0.06, 0.07, -0.07, -0.07, -0.08, -0.0, 0.0, 3.73, -3.73, 0.08, 0.07, 0.08, -0.07, -0.06, -0.08, -0.0, 0.0, 3.74, -3.72, 0.09, 0.05, 0.07, -0.06, -0.09, -0.07, -0.0, 0.0, 3.71, -3.74, 0.07, 0.1, 0.03, -0.09, -0.07, -0.03, 0.0, 0.0, 3.63, -3.53, 0.12, 0.15, -0.19], "structure": {"cell_A": [[0.0, 5.689, 0.0], [-8.046, 0.0, 0.0], [0.0, 0.0, 53.76]], "symbols": "Li Zn P Li Zn P Li Zn P Li Zn P Li Zn P Li Zn P Li Zn P Li Zn P Li Zn P Li Zn P Li Zn P Li Zn P Li Zn P Li Zn P Li Zn P Li Zn P Li Zn P Li Zn P Li Zn P Li Zn P Li Zn P Li Zn P O O O Bi Bi Fe Fe O O O O O O Bi Bi Fe Fe O O O O O O Bi Bi Fe Fe O O O O O O Bi Bi Fe Fe O O O O O O Bi Bi Fe Fe O O O O O O Bi Bi Fe Fe O O O O O O Bi Bi Fe Fe O O O", "substrate_atoms": 66, "positions_from_the_learned_potential_A": [[-4.02, 5.63, 6.52], [-4.02, 2.5, 7.16], [-2.01, 1.41, 6.71], [-2.01, 2.89, 8.81], [-2.01, 0.05, 8.71], [-4.02, 4.3, 8.71], [-4.02, 5.68, 10.75], [-4.02, 2.83, 10.76], [-2.01, 1.42, 10.77], [-2.01, 2.84, 12.76], [-2.01, 0.0, 12.76], [-4.02, 4.27, 12.76], [-4.02, 0.0, 14.77], [-4.02, 2.84, 14.77], [-2.01, 1.42, 14.77], [-2.01, 2.84, 16.78], [-2.01, 0.0, 16.78], [-4.02, 4.27, 16.78], [-4.02, 0.0, 18.79], [-4.02, 2.84, 18.79], [-2.01, 1.42, 18.79], [-2.01, 2.84, 20.8], [-2.01, 0.0, 20.8], [-4.02, 4.27, 20.8], [-4.02, 5.68, 22.83], [-4.03, 2.86, 22.85], [-2.02, 1.42, 22.79], [-2.01, 2.87, 24.77], [-2.03, 5.62, 24.8], [-4.04, 4.28, 24.86], [-5.95, 4.55, 27.63], [-3.98, 2.61, 26.64], [-1.98, 1.37, 26.71], [-8.04, 5.63, 6.52], [-8.05, 2.5, 7.16], [-6.03, 1.41, 6.71], [-6.03, 2.89, 8.81], [-6.03, 0.05, 8.71], [-8.05, 4.3, 8.71], [-8.04, 5.68, 10.75], [-8.05, 2.83, 10.76], [-6.03, 1.42, 10.77], [-6.03, 2.84, 12.76], [-6.03, 0.0, 12.76], [0.0, 4.27, 12.76], [-8.05, 0.0, 14.77], [0.0, 2.84, 14.77], [-6.03, 1.42, 14.77], [-6.03, 2.84, 16.78], [-6.03, 0.0, 16.78], [-8.05, 4.27, 16.78], [0.0, 0.0, 18.79], [-8.05, 2.84, 18.79], [-6.03, 1.42, 18.79], [-6.03, 2.84, 20.8], [-6.03, 0.0, 20.8], [0.0, 4.27, 20.8], [-0.0, 0.02, 22.79], [-0.0, 2.83, 22.8], [-6.03, 1.42, 22.79], [-6.05, 2.87, 24.76], [-6.02, 5.68, 24.81], [-8.05, 4.27, 24.72], [-0.1, 5.58, 26.84], [-0.04, 2.79, 26.67], [-6.09, 1.46, 26.75], [-3.98, 2.82, 47.0], [-7.43, 3.91, 47.24], [-2.0, 5.01, 46.47], [-2.17, 1.55, 46.04], [-6.06, 2.57, 46.36], [-3.62, 4.34, 45.85], [-0.18, 4.76, 45.86], [-5.43, 4.43, 45.48], [-0.13, 0.74, 44.96], [-3.04, 3.11, 44.53], [-3.41, 0.5, 44.64], [-7.87, 3.58, 44.39], [-5.73, 2.16, 43.6], [-5.96, 4.36, 43.2], [-1.82, 4.27, 43.06], [-7.77, 1.77, 43.35], [-3.86, 1.79, 43.28], [-1.54, 2.1, 42.75], [-3.79, 3.65, 42.08], [-7.34, 0.47, 41.99], [-7.37, 3.35, 41.76], [-3.77, 0.81, 41.63], [-1.65, 5.02, 40.85], [-1.99, 1.57, 40.5], [-6.02, 1.57, 40.49], [-3.79, 4.75, 40.5], [-7.81, 4.75, 40.5], [-5.68, 5.02, 40.15], [-7.79, 0.81, 39.36], [-3.34, 3.35, 39.24], [-3.34, 0.51, 39.01], [-7.8, 3.66, 38.88], [-5.68, 2.18, 38.1], [-6.02, 4.41, 37.76], [-1.99, 4.41, 37.75], [-7.81, 1.9, 37.75], [-3.79, 1.9, 37.75], [-1.65, 2.18, 37.4], [-3.77, 3.66, 36.62], [-7.36, 0.51, 36.49], [-7.37, 3.35, 36.26], [-3.77, 0.81, 36.14], [-1.65, 5.02, 35.35], [-1.99, 1.57, 35.01], [-6.02, 1.57, 35.0], [-3.79, 4.75, 35.0], [-7.81, 4.75, 35.01], [-5.68, 5.02, 34.65], [-7.79, 0.81, 33.87], [-3.34, 3.3, 33.83], [-3.37, 0.44, 33.51], [-7.79, 3.63, 33.47], [-5.69, 2.16, 32.53], [-6.01, 4.36, 32.33], [-1.95, 4.39, 32.49], [-7.85, 1.85, 32.21], [-3.73, 1.91, 32.29], [-1.69, 2.17, 32.1], [-3.78, 3.74, 31.38], [-7.52, 0.53, 30.74], [-7.47, 3.33, 30.89], [-3.77, 1.0, 30.59], [-1.87, 5.09, 29.8], [-2.02, 1.72, 29.39], [-5.75, 1.54, 29.52], [-3.69, 4.56, 29.71], [-0.02, 4.66, 29.75], [-5.37, 5.13, 29.26], [-3.69, 3.04, 28.62], [-7.76, 4.25, 28.03]], "relaxed_positions_A": [[-4.02, 5.63, 6.52], [-4.02, 2.5, 7.16], [-2.01, 1.41, 6.71], [-2.01, 2.89, 8.81], [-2.01, 0.05, 8.71], [-4.02, 4.3, 8.71], [-4.02, 5.68, 10.75], [-4.02, 2.83, 10.76], [-2.01, 1.42, 10.77], [-2.01, 2.84, 12.76], [-2.01, 0.0, 12.76], [-4.02, 4.27, 12.76], [-4.02, 0.0, 14.77], [-4.02, 2.84, 14.77], [-2.01, 1.42, 14.77], [-2.01, 2.84, 16.78], [-2.01, 0.0, 16.78], [-4.02, 4.27, 16.78], [-4.02, 0.0, 18.79], [-4.02, 2.84, 18.79], [-2.01, 1.42, 18.79], [-2.01, 2.84, 20.8], [-2.01, 0.0, 20.8], [-4.02, 4.27, 20.8], [-4.03, 5.66, 22.82], [-4.04, 2.85, 22.84], [-2.03, 1.41, 22.81], [-2.02, 2.86, 24.77], [-2.04, 5.61, 24.79], [-4.04, 4.27, 24.88], [-5.91, 4.57, 27.65], [-3.98, 2.62, 26.64], [-2.0, 1.35, 26.74], [-8.04, 5.63, 6.52], [-8.05, 2.5, 7.16], [-6.03, 1.41, 6.71], [-6.03, 2.89, 8.81], [-6.03, 0.05, 8.71], [-8.05, 4.3, 8.71], [-8.04, 5.68, 10.75], [-8.05, 2.83, 10.76], [-6.03, 1.42, 10.77], [-6.03, 2.84, 12.76], [-6.03, 0.0, 12.76], [0.0, 4.27, 12.76], [-8.05, 0.0, 14.77], [0.0, 2.84, 14.77], [-6.03, 1.42, 14.77], [-6.03, 2.84, 16.78], [-6.03, 0.0, 16.78], [-8.05, 4.27, 16.78], [0.0, 0.0, 18.79], [-8.05, 2.84, 18.79], [-6.03, 1.42, 18.79], [-6.03, 2.84, 20.8], [-6.03, 0.0, 20.8], [0.0, 4.27, 20.8], [-0.01, 0.01, 22.78], [-0.01, 2.82, 22.78], [-6.03, 1.41, 22.81], [-6.05, 2.85, 24.77], [-6.03, 5.66, 24.8], [-8.05, 4.26, 24.72], [-0.1, 5.55, 26.83], [-0.04, 2.77, 26.66], [-6.08, 1.44, 26.78], [-3.98, 2.82, 47.04], [-7.43, 3.91, 47.28], [-1.99, 5.01, 46.52], [-2.17, 1.56, 46.08], [-6.06, 2.58, 46.41], [-3.62, 4.34, 45.9], [-0.18, 4.77, 45.91], [-5.43, 4.44, 45.53], [-0.13, 0.74, 45.01], [-3.04, 3.12, 44.57], [-3.4, 0.51, 44.68], [-7.87, 3.58, 44.43], [-5.72, 2.16, 43.65], [-5.95, 4.36, 43.24], [-1.82, 4.27, 43.1], [-7.77, 1.77, 43.39], [-3.85, 1.8, 43.33], [-1.54, 2.11, 42.8], [-3.79, 3.66, 42.13], [-7.34, 0.47, 42.04], [-7.36, 3.36, 41.8], [-3.77, 0.82, 41.68], [-1.65, 5.03, 40.89], [-1.99, 1.57, 40.55], [-6.01, 1.57, 40.54], [-3.79, 4.75, 40.54], [-7.81, 4.75, 40.55], [-5.67, 5.03, 40.19], [-7.79, 0.82, 39.41], [-3.34, 3.36, 39.28], [-3.34, 0.51, 39.06], [-7.79, 3.66, 38.93], [-5.67, 2.18, 38.15], [-6.01, 4.42, 37.8], [-1.99, 4.42, 37.79], [-7.81, 1.91, 37.79], [-3.79, 1.91, 37.8], [-1.65, 2.18, 37.45], [-3.77, 3.66, 36.66], [-7.36, 0.51, 36.54], [-7.36, 3.36, 36.31], [-3.77, 0.82, 36.18], [-1.65, 5.03, 35.4], [-1.99, 1.57, 35.06], [-6.01, 1.57, 35.04], [-3.79, 4.75, 35.05], [-7.81, 4.75, 35.05], [-5.67, 5.03, 34.7], [-7.79, 0.82, 33.92], [-3.28, 3.29, 33.88], [-3.32, 0.45, 33.54], [-7.82, 3.63, 33.49], [-5.66, 2.18, 32.62], [-6.02, 4.35, 32.33], [-1.93, 4.39, 32.46], [-7.85, 1.85, 32.22], [-3.72, 1.89, 32.3], [-1.69, 2.18, 32.09], [-3.81, 3.76, 31.4], [-7.52, 0.59, 30.8], [-7.45, 3.37, 30.91], [-3.74, 1.0, 30.53], [-1.81, 5.05, 29.84], [-2.02, 1.79, 29.36], [-5.76, 1.59, 29.51], [-3.69, 4.66, 29.73], [0.07, 4.73, 29.73], [-5.48, 5.14, 29.37], [-3.72, 3.09, 28.64], [-7.74, 4.2, 28.0]], "largest_force_eV_per_A": 0.046}, "notes_on_the_results": {"warnings": ["BiFeO₃'s bare levels, and so the dipole, are those of its partly filled plane, and may be far from a real surface's. So may the line-up, where the crystals hardly bond.", "The joined cell has rearranged, moving an atom of Li in LiZnP by 2.3 Å, and another search could end elsewhere.", "The crystals have begun to react or mix, and the values include that. These atoms have lost at least half of their shortest bonds to their own crystal, and are bonded to the other: 1 Li of LiZnP (from P to O).", "Alone, the slab of BiFeO₃ has rearranged, moving an atom of O by 2.7 Å. Its bare levels are that slab's, and the work is measured against it.", "The joined cell is the search's own, and wasn't started again from the lower bare film, so it may not be the lowest. A lower one would have a higher work, and could have another line-up and dipole.", "The comparison with measurements had each search's own bare slabs and joined cell, so it doesn't test a work that is found this way."]}, "run_times": ["structure search with the learned potential PET-MAD and D3 (136 atoms): 428 s on 16 vCPUs (AMD EPYC).", "r²SCAN+rVV10 potentials and edges of a bulk crystal in our DFT code, 2 runs (3 to 10 atoms): 5 to 40 s each on 16 vCPUs (AMD EPYC).", "HSE06 band edges of a bulk crystal in our DFT code, 2 runs (3 to 10 atoms): 6 to 28 s each on 16 vCPUs (AMD EPYC).", "r²SCAN+rVV10 relaxation of a slab in our DFT code, 7 runs (66 to 136 atoms): 30 to 995 s each on 16 vCPUs (AMD EPYC, Intel Xeon).", "r²SCAN+rVV10 single point of a slab in our DFT code, 3 runs (136 atoms): 169 to 250 s each on 60 vCPUs (Intel Xeon).", "r²SCAN+rVV10 single point of a slab in our DFT code, 4 runs (66 to 70 atoms): 65 to 175 s each on 16 vCPUs (AMD EPYC, Intel Xeon).", "r²SCAN+rVV10 relaxation of the film that starts from the table's slab in our DFT code (70 atoms): 425 s on 16 vCPUs (Intel Xeon).", "r²SCAN+rVV10 single point of the film that starts from the table's slab in our DFT code (70 atoms): 211 s on 16 vCPUs (Intel Xeon).", "HSE06 band edges of LiZnP, at listed points and over the zone, in our DFT code (3 atoms): 10 s on 16 vCPUs (AMD EPYC).", "HSE06 band edges of BiFeO₃, at listed points and over the zone, in our DFT code (10 atoms): 37 s on 16 vCPUs (Intel Xeon)."]}